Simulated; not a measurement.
{"material": "I-42d CuAlS₂(101) on P6₃/m Si₃N₄(10-10)", "family": "junctions of semiconductors and insulators", "design": {"substrate": "Si3N4", "film": "CuAlS2", "fit": 1}, "method": "One abrupt interface between two stoichiometric slabs in vacuum, at 0 K, with the film strained to the substrate. Indices are on the axes of each space group's standard setting. Each crystal was relaxed beforehand in r²SCAN+rVV10 in VASP. The learned potential PET-MAD ranked its faces and endings, and with D3 chose the arrangement, and but for magnetic metals and some other magnets set the film's thinning and inner displacements and each slab's far face, which DFT holds as they are. r²SCAN+rVV10 in our DFT code (PAW, 480 eV, dipole correction) relaxed up to 6 Å on each side of the interface, and the same atoms of each slab alone, for up to three pairs of endings. The values are those of the pair with the highest work of separation less the cost of its two cuts, which is the potential's less what the bare slabs gain in DFT. Band edges are those of the unstrained bulk crystals in HSE06, plus any spin–orbit shift from r²SCAN in VASP, lined up by the atoms' potentials in each slab's middle, and followed to the interface along any field there.", "check_against_measurements": {"summary": "The valence offsets were compared with published measurements on 103 pairs, whatever face was measured, and the conduction offsets on 40, many of them derived from measured gaps. They were 0.91 and 0.93 eV off (root mean square). Half of the valence offsets were within 0.38 eV, but 19 missed by over 1 eV, and the worst by 3.9 eV. Sorted afterwards, those with a face that is said to be made neutral by a partly filled plane, or with a warning of a field, did no better than predicting no change, and those with a gap of over 6 eV were about 1.2 eV off. The work and the dipole are unchecked. About a fifth of the library was added after this comparison: most of its magnets, ordered alloys and semimetals, every crystal of over 24 atoms, and those with Pr, Nd or a noble gas.", "properties": {"valence offset": {"bar": "missed, with a mean error in a change of 0.92 eV, against a bar of 0.35 and 1.76 for predicting no change", "least_change_taken_as_resolved": "0.95 eV"}, "conduction offset": {"bar": "missed, with a mean error in a change of 0.70 eV, against a bar of 0.35 and 1.42 for predicting no change", "least_change_taken_as_resolved": "0.95 eV"}}}, "known_limit": "Our DFT code often warns that a k-mesh, which is shifted off Γ, lacks the crystal's symmetry. For 107 bulk crystals with that warning, the HSE06 gaps were within 0.1 eV of VASP's. Its effect on the slabs is untested.", "warnings": ["Nothing tests how far the two crystals would react in time, or whether this interface could be grown. Other faces, endings or oxygen contents can give very different values."], "caution": "Some of these results are doubtful; see the notes after them.", "substrate": {"formula": "Si3N4", "space_group": "P6_3/m", "lattice_lengths_A": [7.597, 7.597, 2.903], "face": "(10-10)", "cells_in_the_ending": 1, "outer_planes_before_relaxing": "Si, N₃ at 0.6 Å, Si at 1.1 Å, Si at 1.5 Å", "on_the_relaxed_bare_face": "each element's outermost atom lies at a depth of 0.0 Å for N and 0.1 Å for Si", "hse06_gap_eV": 5.79, "r2scan_rvv10_gap_without_spin_orbit_coupling_eV": 4.97, "spin_orbit_coupling_included": false, "bare_ionisation_energy_eV": 7.58, "bare_electron_affinity_eV": 1.79}, "film": {"formula": "CuAlS2", "space_group": "I-42d", "lattice_lengths_A": [5.277, 5.277, 10.446], "face": "(101)", "cells_in_the_ending": 1, "outer_planes_before_relaxing": "S, Al at 0.6 Å, S at 1.1 Å, Al at 1.7 Å", "on_the_relaxed_bare_face": "each element's outermost atom lies at a depth of 0.0 Å for S, 1.2 Å for Al and 2.9 Å for Cu", "note": "The lattice lengths are the unstrained crystal's, and the bare levels the strained film's.", "hse06_gap_eV": 3.14, "r2scan_rvv10_gap_without_spin_orbit_coupling_eV": 2.24, "spin_orbit_coupling_included": true, "bare_ionisation_energy_eV": 6.46, "bare_electron_affinity_eV": 3.32}, "fit": "3 cells of CuAlS₂(101) on 4 of Si₃N₄(10-10), with [1-3-1] along [1-216], in 88.2 Å² and 264 atoms; the film is strained by −0.8% and −4.0% in the plane and +2.7% along its normal", "values": {"valence_offset_eV": 1.07, "conduction_offset_eV": -1.58, "work_of_separation_J_per_m2": 1.46, "shortest_distance_across_A": 1.72, "interface_dipole_eV": -0.06, "alignment": "straddling (type I), with the lower conduction edge in CuAlS₂ and the higher valence edge in CuAlS₂"}, "standard_errors": {}, "definitions": {"valence_offset_eV": "The film's valence edge less the substrate's.", "conduction_offset_eV": "The film's conduction edge less the substrate's.", "work_of_separation_J_per_m2": "The energy to part the interface into two relaxed slabs, with the film still strained.", "shortest_distance_across_A": "The shortest distance between an atom of the substrate and one of the film.", "interface_dipole_eV": "How far joining raises the film's levels against the substrate's, from where a common vacuum level puts them."}, "search": ["the learned potential PET-MAD, with D3's dispersion, relaxed 32 placings of 2 pairs of endings, and has a work of separation of 1.46 J/m² for this one", "Si₃N₄ ends, before relaxing and in one cell of its face, in Si, N₃ at 0.6 Å, Si at 1.1 Å, Si at 1.5 Å", "CuAlS₂ ends, before relaxing and in one cell of its face, in S, Al at 0.6 Å, S at 1.1 Å, Al at 1.7 Å"], "other_endings": ["in the same DFT with CuAlS₂ ending in Cu, S at 0.6 Å, Cu at 1.2 Å, S at 1.8 Å, which ranks 0.46 J/m² behind: valence offset +0.44 eV, conduction offset −2.22 eV, dipole −0.97 eV and work of separation 1.00 J/m², with a bare ionisation energy of 6.18 eV for CuAlS₂ and Cu–N nearest across (its joined cell's furthest atom, of Cu, moved 2.44 Å; less sure, for a field in a slab, next to no gap in the joined cell, states deep in a bare slab's gap, a rearranged joined cell and the start of a reaction or of mixing)"], "bonding": "shortest distance across 1.72 Å (S–N, the film's atom first); contacts within 1.17 times their covalent radii and 0.7 Å of both atoms' shortest: S–N 1.1 per nm² at 1.72 Å, Al–N 3.4 per nm² at 1.87–1.88 Å, S–Si 3.4 per nm² at 2.20–2.26 Å, Al–Si 1.1 per nm² at 2.41 Å", "structure": {"cell_A": [[5.805, 7.597, 0.0], [-5.805, 7.597, 0.0], [0.0, 0.0, 51.2]], "symbols": "Si N N N Si Si N N Si Si N N N Si Si N N N Si Si N N Si Si N N N Si Si N N N Si Si N N Si Si N N N Si Si N N N Si Si N N Si Si N N N Si Si N N N Si Si N N Si Si N N N Si Si N N N Si Si N N Si Si N N N Si Si N N N Si Si N N Si Si N N N Si Si N N N Si Si N N Si Si N N N Si Si N N N Si Si N N Si Si N N N Si Si N N N Si Si N N Si Si N N N Si Si N N N Si Si N N Si Si N N N Si Si N N N Si Si N N Si Si N N N Si Cu S Cu S Al S Al S Cu S Cu S Al S Al S Cu S Cu S Al S Al S Cu S Cu S Al S Al S Cu S Cu S Al S Al S Cu S Cu S Al S Al S Cu S Cu S Al S Al S Cu S Cu S Al S Al S Cu S Cu S Al S Al S Cu S Cu S Al S Al S Cu S Cu S Al S Al S Cu S Cu S Al S Al S", "substrate_atoms": 168, "positions_from_the_learned_potential_A": [[3.63, 7.37, 6.94], [-0.72, 11.39, 6.76], [-0.73, 14.16, 6.88], [-2.18, 8.99, 7.06], [-0.73, 9.93, 7.46], [-0.73, 12.61, 7.83], [3.63, 5.27, 8.79], [-0.73, 9.95, 9.22], [-2.18, 10.01, 10.16], [3.63, 5.4, 10.52], [-0.73, 13.83, 10.97], [-2.18, 8.61, 11.18], [-2.18, 11.4, 11.19], [-0.73, 7.81, 11.67], [-2.18, 11.18, 12.91], [5.08, 7.6, 13.39], [-0.73, 10.37, 13.41], [3.63, 5.17, 13.61], [-0.73, 13.6, 14.06], [-0.73, 8.97, 14.43], [-2.18, 9.0, 15.38], [-0.73, 13.79, 15.78], [3.63, 6.22, 16.73], [-2.18, 9.19, 17.1], [-0.73, 10.03, 17.55], [3.63, 4.82, 17.75], [-2.18, 7.6, 17.77], [-0.73, 11.61, 18.25], [3.63, 7.38, 19.49], [-0.73, 11.38, 19.97], [-0.73, 14.17, 20.0], [-2.18, 8.96, 20.21], [-0.72, 9.79, 20.65], [-0.73, 12.76, 21.01], [3.62, 5.16, 21.98], [-0.73, 9.94, 22.39], [-2.18, 9.87, 23.32], [3.65, 5.26, 23.71], [-0.73, 13.7, 24.16], [-2.19, 8.51, 24.38], [-2.13, 11.24, 24.37], [-0.69, 7.76, 24.83], [0.72, 7.37, 6.94], [2.18, 3.79, 6.76], [2.18, 6.57, 6.88], [0.73, 1.39, 7.06], [-3.63, 9.93, 7.46], [2.18, 5.01, 7.83], [0.73, 5.27, 8.79], [-3.63, 9.95, 9.22], [0.73, 2.41, 10.16], [0.72, 5.4, 10.52], [2.18, 6.23, 10.97], [0.73, 1.01, 11.18], [0.73, 3.8, 11.19], [-3.63, 7.81, 11.67], [0.73, 3.58, 12.91], [2.18, 7.6, 13.39], [-3.63, 10.37, 13.41], [0.73, 5.17, 13.61], [2.18, 6.0, 14.06], [-3.63, 8.97, 14.43], [0.73, 1.41, 15.38], [2.18, 6.19, 15.78], [0.73, 6.22, 16.73], [0.73, 1.59, 17.1], [-3.63, 10.03, 17.55], [0.73, 4.82, 17.75], [-5.08, 7.6, 17.77], [2.18, 4.01, 18.25], [0.73, 7.38, 19.49], [2.18, 3.79, 19.98], [2.18, 6.58, 20.0], [0.73, 1.37, 20.19], [-3.63, 9.79, 20.65], [2.18, 5.17, 21.01], [0.73, 5.23, 21.96], [-3.63, 9.94, 22.39], [0.72, 2.47, 23.34], [0.72, 5.32, 23.68], [2.19, 6.08, 24.22], [0.64, 0.98, 24.24], [0.79, 3.8, 24.42], [-3.73, 7.72, 24.82], [-5.08, 7.37, 6.94], [2.18, 11.39, 6.76], [-3.63, 6.57, 6.88], [0.73, 8.99, 7.06], [2.18, 9.93, 7.46], [-3.63, 5.01, 7.83], [0.73, 12.87, 8.79], [2.18, 9.95, 9.22], [0.73, 10.01, 10.16], [0.72, 13.0, 10.52], [-3.63, 6.23, 10.97], [0.73, 8.61, 11.18], [0.73, 11.4, 11.19], [2.18, 7.81, 11.67], [0.73, 11.18, 12.91], [-3.63, 7.6, 13.39], [2.18, 10.37, 13.41], [0.73, 12.77, 13.61], [-3.63, 6.0, 14.06], [2.18, 8.97, 14.43], [0.73, 9.0, 15.38], [-3.63, 6.19, 15.78], [0.73, 13.82, 16.73], [0.73, 9.19, 17.1], [2.18, 10.03, 17.55], [0.73, 12.42, 17.75], [0.73, 7.6, 17.77], [2.18, 11.61, 18.25], [-5.08, 7.38, 19.49], [2.18, 11.41, 19.95], [-3.63, 6.58, 20.0], [0.72, 8.97, 20.17], [2.16, 9.82, 20.59], [-3.63, 5.17, 21.02], [0.71, 12.78, 21.95], [2.11, 10.09, 22.28], [0.74, 10.04, 23.32], [0.73, 12.88, 23.68], [-3.64, 6.16, 24.05], [0.79, 8.53, 24.24], [0.8, 11.34, 24.45], [2.29, 7.76, 24.48], [-2.18, 7.37, 6.94], [-0.72, 3.79, 6.76], [-0.73, 6.57, 6.88], [3.63, 8.99, 7.06], [-0.73, 2.33, 7.46], [-0.73, 5.01, 7.83], [-2.18, 5.27, 8.79], [-0.73, 2.35, 9.22], [3.63, 10.01, 10.16], [-2.18, 5.4, 10.52], [-0.73, 6.23, 10.97], [3.63, 8.61, 11.18], [-2.18, 3.8, 11.19], [5.08, 7.81, 11.67], [-2.18, 3.58, 12.91], [-0.73, 7.6, 13.39], [-0.73, 2.78, 13.41], [-2.18, 5.17, 13.61], [-0.73, 6.0, 14.06], [-0.73, 1.38, 14.43], [3.63, 9.0, 15.38], [-0.73, 6.19, 15.78], [-2.18, 6.22, 16.73], [3.63, 9.19, 17.1], [-0.73, 2.43, 17.55], [-2.18, 4.82, 17.75], [3.63, 7.6, 17.77], [-0.73, 4.01, 18.25], [-2.18, 7.38, 19.49], [-0.72, 3.81, 19.95], [-0.72, 6.58, 19.99], [3.64, 8.98, 20.2], [-0.71, 2.23, 20.61], [-0.72, 5.18, 21.0], [-2.16, 5.21, 21.96], [-0.67, 2.55, 22.31], [3.62, 10.08, 23.14], [-2.16, 5.3, 23.7], [-0.71, 6.17, 24.18], [3.62, 8.44, 23.63], [-2.23, 3.68, 24.34], [4.96, 7.78, 24.47], [1.8, 11.67, 43.82], [3.12, 10.14, 44.44], [-1.45, 3.89, 43.2], [0.64, 8.09, 42.83], [2.52, 9.35, 42.45], [-1.59, 5.51, 41.67], [0.2, 11.8, 41.08], [1.94, 10.51, 40.55], [-2.13, 4.22, 39.88], [-0.35, 7.98, 39.29], [1.41, 9.29, 38.7], [-2.65, 5.46, 38.04], [-0.9, 1.68, 37.49], [0.85, 10.54, 36.88], [2.58, 11.82, 36.25], [-1.48, 2.93, 35.7], [0.26, 9.31, 35.06], [-3.8, 5.45, 34.45], [3.77, 9.29, 33.87], [-0.28, 10.52, 33.2], [1.46, 11.81, 32.65], [3.21, 10.54, 32.04], [-0.82, 4.17, 31.49], [0.87, 7.99, 30.8], [2.58, 9.41, 30.11], [-1.36, 5.4, 29.75], [0.65, 11.68, 29.01], [2.06, 10.3, 27.92], [-1.9, 3.93, 28.16], [-0.33, 7.96, 26.98], [2.24, 11.36, 25.65], [-2.47, 5.47, 26.68], [-4.0, 9.14, 43.82], [-2.68, 7.61, 44.44], [-1.45, 8.96, 43.2], [0.64, 13.16, 42.83], [-3.29, 6.82, 42.45], [-1.59, 10.57, 41.67], [0.2, 1.67, 41.08], [-3.86, 7.98, 40.55], [-2.13, 9.29, 39.88], [-0.35, 13.05, 39.29], [-4.39, 6.76, 38.7], [-2.65, 10.52, 38.04], [-0.9, 6.75, 37.49], [-4.96, 8.01, 36.88], [-3.22, 9.28, 36.25], [-1.48, 8.0, 35.7], [0.26, 14.37, 35.06], [2.01, 2.92, 34.45], [-2.03, 6.76, 33.87], [-0.28, 0.39, 33.2], [-4.35, 9.28, 32.65], [-2.6, 8.01, 32.04], [-0.87, 9.3, 31.38], [0.91, 13.04, 30.86], [-3.11, 6.7, 30.28], [-1.3, 10.6, 29.56], [0.28, 1.68, 29.21], [-3.55, 8.27, 28.72], [-1.87, 9.39, 27.71], [-0.03, 13.15, 27.39], [-4.13, 6.95, 27.06], [-2.33, 11.14, 26.07], [1.8, 6.61, 43.82], [3.12, 5.08, 44.44], [4.35, 6.42, 43.2], [0.64, 3.03, 42.83], [2.52, 4.29, 42.45], [4.21, 8.04, 41.67], [0.2, 6.73, 41.08], [1.94, 5.44, 40.55], [3.68, 6.75, 39.88], [-0.35, 2.92, 39.29], [1.41, 4.23, 38.7], [3.16, 7.99, 38.04], [-0.9, 11.81, 37.49], [0.85, 5.48, 36.88], [2.58, 6.75, 36.25], [-1.48, 13.06, 35.7], [0.26, 4.25, 35.06], [2.01, 7.98, 34.45], [-2.03, 11.82, 33.87], [-0.28, 5.46, 33.2], [1.46, 6.75, 32.65], [3.21, 5.48, 32.04], [4.96, 6.73, 31.42], [0.97, 2.99, 30.91], [2.67, 4.32, 30.07], [4.31, 7.95, 29.67], [0.33, 6.72, 28.95], [1.94, 5.37, 28.15], [3.86, 6.52, 27.94], [-0.24, 2.73, 27.3], [1.26, 3.91, 26.23], [3.6, 8.02, 26.25]], "relaxed_positions_A": [[3.63, 7.37, 6.94], [-0.72, 11.39, 6.76], [-0.73, 14.16, 6.88], [-2.18, 8.99, 7.06], [-0.73, 9.93, 7.46], [-0.73, 12.61, 7.83], [3.63, 5.27, 8.79], [-0.73, 9.95, 9.22], [-2.18, 10.01, 10.16], [3.63, 5.4, 10.52], [-0.73, 13.83, 10.97], [-2.18, 8.61, 11.18], [-2.18, 11.4, 11.19], [-0.73, 7.81, 11.67], [-2.18, 11.18, 12.91], [5.08, 7.6, 13.39], [-0.73, 10.37, 13.41], [3.63, 5.17, 13.61], [-0.73, 13.6, 14.06], [-0.73, 8.97, 14.43], [-2.18, 9.0, 15.38], [-0.73, 13.79, 15.78], [3.63, 6.22, 16.73], [-2.18, 9.19, 17.1], [-0.73, 10.03, 17.55], [3.63, 4.82, 17.75], [-2.18, 7.6, 17.77], [-0.73, 11.61, 18.25], [3.63, 7.38, 19.49], [-0.73, 11.39, 19.97], [-0.73, 14.17, 20.0], [-2.18, 8.96, 20.2], [-0.73, 9.79, 20.65], [-0.73, 12.76, 21.02], [3.62, 5.16, 22.0], [-0.73, 9.94, 22.39], [-2.18, 9.87, 23.33], [3.65, 5.26, 23.72], [-0.72, 13.71, 24.16], [-2.19, 8.51, 24.4], [-2.11, 11.24, 24.39], [-0.68, 7.76, 24.84], [0.72, 7.37, 6.94], [2.18, 3.79, 6.76], [2.18, 6.57, 6.88], [0.73, 1.39, 7.06], [-3.63, 9.93, 7.46], [2.18, 5.01, 7.83], [0.73, 5.27, 8.79], [-3.63, 9.95, 9.22], [0.73, 2.41, 10.16], [0.72, 5.4, 10.52], [2.18, 6.23, 10.97], [0.73, 1.01, 11.18], [0.73, 3.8, 11.19], [-3.63, 7.81, 11.67], [0.73, 3.58, 12.91], [2.18, 7.6, 13.39], [-3.63, 10.37, 13.41], [0.73, 5.17, 13.61], [2.18, 6.0, 14.06], [-3.63, 8.97, 14.43], [0.73, 1.41, 15.38], [2.18, 6.19, 15.78], [0.73, 6.22, 16.73], [0.73, 1.59, 17.1], [-3.63, 10.03, 17.55], [0.73, 4.82, 17.75], [-5.08, 7.6, 17.77], [2.18, 4.01, 18.25], [0.73, 7.38, 19.49], [2.18, 3.79, 19.98], [2.18, 6.57, 20.0], [0.73, 1.37, 20.18], [-3.63, 9.79, 20.66], [2.18, 5.17, 21.02], [0.73, 5.23, 21.96], [-3.63, 9.94, 22.4], [0.71, 2.47, 23.35], [0.72, 5.32, 23.69], [2.19, 6.08, 24.23], [0.64, 0.97, 24.26], [0.79, 3.8, 24.43], [-3.73, 7.71, 24.86], [-5.08, 7.37, 6.94], [2.18, 11.39, 6.76], [-3.63, 6.57, 6.88], [0.73, 8.99, 7.06], [2.18, 9.93, 7.46], [-3.63, 5.01, 7.83], [0.73, 12.87, 8.79], [2.18, 9.95, 9.22], [0.73, 10.01, 10.16], [0.72, 13.0, 10.52], [-3.63, 6.23, 10.97], [0.73, 8.61, 11.18], [0.73, 11.4, 11.19], [2.18, 7.81, 11.67], [0.73, 11.18, 12.91], [-3.63, 7.6, 13.39], [2.18, 10.37, 13.41], [0.73, 12.77, 13.61], [-3.63, 6.0, 14.06], [2.18, 8.97, 14.43], [0.73, 9.0, 15.38], [-3.63, 6.19, 15.78], [0.73, 13.82, 16.73], [0.73, 9.19, 17.1], [2.18, 10.03, 17.55], [0.73, 12.42, 17.75], [0.73, 7.6, 17.77], [2.18, 11.61, 18.25], [-5.08, 7.38, 19.49], [2.18, 11.41, 19.95], [-3.63, 6.58, 20.0], [0.72, 8.97, 20.17], [2.16, 9.82, 20.6], [-3.63, 5.17, 21.02], [0.71, 12.77, 21.96], [2.12, 10.08, 22.29], [0.74, 10.04, 23.33], [0.73, 12.88, 23.69], [-3.64, 6.17, 24.05], [0.79, 8.52, 24.25], [0.81, 11.33, 24.45], [2.29, 7.76, 24.5], [-2.18, 7.37, 6.94], [-0.72, 3.79, 6.76], [-0.73, 6.57, 6.88], [3.63, 8.99, 7.06], [-0.73, 2.33, 7.46], [-0.73, 5.01, 7.83], [-2.18, 5.27, 8.79], [-0.73, 2.35, 9.22], [3.63, 10.01, 10.16], [-2.18, 5.4, 10.52], [-0.73, 6.23, 10.97], [3.63, 8.61, 11.18], [-2.18, 3.8, 11.19], [5.08, 7.81, 11.67], [-2.18, 3.58, 12.91], [-0.73, 7.6, 13.39], [-0.73, 2.78, 13.41], [-2.18, 5.17, 13.61], [-0.73, 6.0, 14.06], [-0.73, 1.38, 14.43], [3.63, 9.0, 15.38], [-0.73, 6.19, 15.78], [-2.18, 6.22, 16.73], [3.63, 9.19, 17.1], [-0.73, 2.43, 17.55], [-2.18, 4.82, 17.75], [3.63, 7.6, 17.77], [-0.73, 4.01, 18.25], [-2.18, 7.38, 19.49], [-0.72, 3.81, 19.95], [-0.72, 6.58, 19.99], [3.63, 8.98, 20.19], [-0.71, 2.23, 20.62], [-0.72, 5.18, 21.01], [-2.16, 5.2, 21.96], [-0.67, 2.55, 22.31], [3.62, 10.08, 23.15], [-2.17, 5.3, 23.71], [-0.71, 6.17, 24.18], [3.62, 8.44, 23.65], [-2.24, 3.69, 24.34], [4.96, 7.78, 24.49], [1.81, 11.7, 43.86], [3.13, 10.17, 44.48], [-1.44, 3.92, 43.24], [0.65, 8.12, 42.87], [2.53, 9.38, 42.49], [-1.58, 5.53, 41.71], [0.21, 11.83, 41.12], [1.95, 10.54, 40.59], [-2.12, 4.25, 39.92], [-0.34, 8.01, 39.33], [1.42, 9.32, 38.74], [-2.64, 5.49, 38.08], [-0.89, 1.71, 37.53], [0.86, 10.57, 36.92], [2.59, 11.84, 36.29], [-1.47, 2.96, 35.74], [0.27, 9.34, 35.1], [-3.79, 5.48, 34.49], [3.78, 9.32, 33.91], [-0.28, 10.55, 33.24], [1.47, 11.84, 32.69], [3.22, 10.57, 32.08], [-0.82, 4.21, 31.53], [0.86, 8.0, 30.83], [2.57, 9.4, 30.18], [-1.36, 5.43, 29.78], [0.64, 11.72, 29.04], [2.05, 10.32, 27.96], [-1.9, 3.95, 28.2], [-0.31, 7.98, 26.99], [2.24, 11.36, 25.67], [-2.46, 5.48, 26.69], [-3.99, 9.17, 43.86], [-2.67, 7.64, 44.48], [-1.44, 8.98, 43.24], [0.65, 13.19, 42.87], [-3.28, 6.85, 42.49], [-1.58, 10.6, 41.71], [0.21, 1.7, 41.12], [-3.85, 8.01, 40.59], [-2.12, 9.31, 39.92], [-0.34, 13.08, 39.33], [-4.38, 6.79, 38.74], [-2.64, 10.55, 38.08], [-0.89, 6.78, 37.53], [-4.95, 8.04, 36.92], [-3.22, 9.31, 36.29], [-1.47, 8.03, 35.74], [0.27, 14.4, 35.1], [2.02, 2.95, 34.49], [-2.02, 6.79, 33.91], [-0.28, 0.42, 33.24], [-4.34, 9.31, 32.69], [-2.59, 8.04, 32.08], [-0.87, 9.33, 31.41], [0.91, 13.06, 30.89], [-3.11, 6.74, 30.33], [-1.3, 10.62, 29.58], [0.27, 1.7, 29.24], [-3.55, 8.3, 28.73], [-1.84, 9.39, 27.74], [-0.04, 13.18, 27.39], [-4.11, 6.94, 27.11], [-2.32, 11.17, 26.09], [1.81, 6.64, 43.86], [3.13, 5.11, 44.48], [4.36, 6.45, 43.24], [0.65, 3.06, 42.87], [2.53, 4.32, 42.49], [4.22, 8.07, 41.71], [0.21, 6.76, 41.12], [1.95, 5.47, 40.59], [3.69, 6.78, 39.92], [-0.34, 2.95, 39.33], [1.42, 4.25, 38.74], [3.17, 8.02, 38.08], [-0.89, 11.84, 37.53], [0.86, 5.51, 36.92], [2.59, 6.78, 36.29], [-1.47, 13.09, 35.74], [0.27, 4.27, 35.1], [2.02, 8.01, 34.49], [-2.02, 11.85, 33.91], [-0.28, 5.49, 33.24], [1.47, 6.78, 32.69], [3.22, 5.51, 32.08], [4.97, 6.76, 31.47], [0.96, 3.0, 30.94], [2.67, 4.33, 30.12], [4.31, 7.96, 29.7], [0.35, 6.73, 28.97], [1.94, 5.37, 28.15], [3.86, 6.53, 27.98], [-0.26, 2.74, 27.32], [1.24, 3.92, 26.24], [3.59, 8.03, 26.27]], "largest_force_eV_per_A": 0.053}, "notes_on_the_results": {"warnings": ["Alone, the slab of Si₃N₄ has states deep in its gap, as a face that isn't fully reconstructed does. Its bare levels, the dipole and the work may therefore be far from a real surface's, and so may the line-up where the crystals hardly bond.", "The joined cell has rearranged, moving an atom of Al in CuAlS₂ by 2.4 Å, and another search could end elsewhere.", "The crystals have begun to react or mix, and the values include that. These atoms have lost at least half of their shortest bonds to their own crystal, and are bonded to the other: 1 S of CuAlS₂ (from Al to Si)."]}, "run_times": ["structure search with the learned potential PET-MAD and D3 (264 atoms): 1,139 s on 16 vCPUs (AMD EPYC).", "r²SCAN+rVV10 potentials and edges of a bulk crystal in our DFT code, 2 runs (8 to 14 atoms): 6 to 7 s each on 16 vCPUs (AMD EPYC).", "HSE06 band edges of a bulk crystal in our DFT code, 2 runs (8 to 14 atoms): 12 to 15 s each on 16 vCPUs (AMD EPYC).", "r²SCAN+rVV10 relaxation of a slab in our DFT code, 5 runs (96 to 264 atoms): 50 to 597 s each on 16 vCPUs (AMD EPYC, Intel Xeon).", "r²SCAN+rVV10 single point of a slab in our DFT code, 5 runs (96 to 264 atoms): 24 to 221 s each on 16 vCPUs (AMD EPYC, Intel Xeon)."]}